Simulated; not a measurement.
{"formula": "YAuGa3", "space_group": "I4mm", "property": "plasma frequency and Fermi velocity", "method": {"name": "r²SCAN", "program": "The DFT code and BoltzTraP2 26.3.1", "known_error": "In our tests on 28 metals, its plasma frequencies missed the measured ones by 13% in the median and were mostly too high, most of all in the magnets Fe and FeSn, at 1.7 and 2.6 times the measured."}, "notes": ["BoltzTraP2 interpolated the bands from 187 irreducible k-points. The sums over the Fermi surface are at 300 K, without spin–orbit coupling. The plasma frequency is Drude's, unscreened. All electrons are taken to have one mean free path λ, which isn't calculated. Correlations that make electrons heavier are left out."], "structure": {"cell": {"a": 4.138, "c": 11.166}, "sites": [["Y", "2a", 0, 0, 0], ["Au", "2a", 0, 0, 0.376], ["Ga", "2a", 0, 0, 0.5967], ["Ga", "4b", 0, 0.5, 0.2376]], "relaxed_in": "r²SCAN", "starting_structure": "a guess, made by putting other elements into another crystal's structure, and relaxing or resizing it with learned potentials"}, "values": {"plasma_frequency_eV": 4.29, "rms_fermi_velocity_1e5_m_per_s": 8.98, "resistivity_times_mean_free_path_1e-16_ohm_m2": 25.3, "lowest_plasma_frequency_eV": 2.63, "highest_plasma_frequency_eV": 4.92, "resistivity_times_mean_free_path_along_best_axis_1e-16_ohm_m2": 19.6, "resistivity_times_mean_free_path_along_worst_axis_1e-16_ohm_m2": 59.2}, "ground_state": {"method": "r²SCAN", "program": "dft", "energy_above_hull_meV_per_atom": 0, "magnetic_order": "none"}, "notes_on_the_results": {"notes": ["The plasma frequency is 4.92 eV in the ab plane and 2.63 along c, with a root mean square of 4.29. On their own k-mesh, these sums have 0.17 states per eV and atom at the Fermi level.", "The resistivity times λ is 19.6 × 10⁻¹⁶ Ω m² in the ab plane and 59.2 along c, with a harmonic mean of 25.3."]}, "run_times": {"this_property": ["r²SCAN single point with band energies, 3 runs (5 atoms, 512 k-points): from 13 s (bands at 89 k-points) to 22 s (bands at 320 k-points) on 4 vCPUs (AMD EPYC), summing to 53 s.", "BoltzTraP2, band interpolation and Boltzmann transport, 2 runs (5 atoms, 4 bands): 9 s (89 irreducible k-points) and 10 s (187 irreducible k-points) on 4 vCPUs (AMD EPYC).", "Together these used 4.8 vCPU-minutes."]}}